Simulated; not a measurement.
{"reaction": "Ir(acac)(CO) + HI → IrH(acac)I(CO)", "what": "Oxidative addition in the gas: the metal inserts into the I–H bond of HI.", "abbreviations": {"acac": "acetylacetonate, C5H7O2"}, "about": "One reaction of two uncharged molecules in the gas. The first is a precursor for atomic layer or chemical vapour deposition, a fragment of one or the product of its earlier exchanges, and the other a co-reactant, etchant, by-product or radical that it may meet. Such reactions run where doses overlap, and are only analogues of those on a surface. The reaction was listed by rule, so the same pair may react faster in another way, and its molecules may never have been made. Each is taken as a monomer, though some, such as BH3 and many of Al's, dimerise. Formulas show which atoms are joined, and no multiple bonds.", "method": {"program": "PySCF 2.15.1, in Gaussian basis sets with density fitting. Elements beyond Kr have scalar-relativistic core potentials, and lighter ones no relativity.", "search": "The learned potential OrbMol-v2 searched each molecule's shapes, conformers and spins. It sought the path from random guesses with the bonds half made, and by drawing the free molecules together, and followed each saddle down on both sides. Isomers of one complex are taken to interconvert freely.", "structures": "The lowest few forms of each molecule and the lowest path's saddles were relaxed in ωB97X-D3(BJ), in def2-TZVP with def2-SVP on C and H. So were that path's intermediates, and the reactants' complex and the deepest one where the potential binds them by over 34 kJ/mol, in one whole spin. That functional also gave the harmonic vibrations (by finite differences), the dipoles, the Mayer bond orders and the Hirshfeld charges, whose free atoms are spherical, spin-restricted Hartree–Fock ones.", "energies": "Single points on those structures in def2-TZVPD, with no counterpoise correction. ωB97M-V is the main method, and each molecule has the spin that is lowest in it. Open shells are unrestricted, and so is a singlet saddle, pair's complex or molecule with a partly filled d shell, where ωB97X-D3(BJ) finds that lower. Those states were tested for stability only in that functional, from which the others start. The d⁰ molecules of Cr, Ru and Os were tested too, unless a doubt says otherwise, but are taken as open shells only where all four functionals prefer that by 8 kJ/mol or more, since exact exchange favours it. Other singlet molecules are restricted and untested. r²SCAN has no exact exchange, and usually puts barriers too low. Spin–orbit coupling is left out, but for the levels of free O, OH and halogen atoms, which are from separate first-order PBE0 runs in our DFT code.", "thermal_terms": "Ideal gases at 1 bar, of rigid rotors with unscaled harmonic vibrations, each in one conformer. The entropy of modes under about 100 cm⁻¹ is damped by Grimme's formula. All the methods share these terms.", "rates": "Transition-state theory from the free reactants over each saddle, with Eckart's tunnelling. That is in series with their meeting, as hard spheres 5 Å across, and with the products' parting, by detailed balance with such a meeting (or for a single product, with its falling apart at kT/h). They're forward rates, in the limit of high pressure, with any complex in a steady state. An error of 10 kJ/mol changes one eightfold at 300 °C. The shared entropies' error can be tenfold too, and isn't in the spread."}, "known_errors": ["Against measurements on small molecules, ωB97M-V missed three of our five marks. Its reaction enthalpies are off by 7 kJ/mol on average (8%) in 27 cases with no transition metal, which passed, and by 20 (24%) in 14 with one, which missed. Its 16 rates of abstraction are off threefold on average, which passed. Its 12 other rates are off twentyfold, and their changes between like cases by 106%, which missed. The worst are its only two of transition metals: Ti(NMe2)4 with NH3 is ten million times too slow, for no known reason, and Fe(CO)4 with H2, which changes spin, 20,000 times too fast. Its 20 activation energies are off by 7 kJ/mol (42%), which missed. In that order CCSD(T), which lacks that Ti case, is off by 6%, 16%, elevenfold, eightfold and 21%. Four more cases have no calculated rate. Nearly all the rates are of silanes and germanes, and none is of Mo, W, Ru, Rh or Ir, nor of an exchange between centres, a silylation, an addition to an oxo or a transfer of O.", "In 47 random cases with a rate, most of them small, a separate search from other random starts gave one over ten times higher in 1 (2%), by 300,000 times, and over ten times lower in 2.", "DFT refines only the potential's lowest saddle for a stage, unless that fails. "], "molecules": {"Ir(acac)(CO)": {"spin": "singlet", "charges_e": ["Ir +0.11"], "dipole_D": 4.44, "symmetry_number": 1}, "HI": {"spin": "singlet", "reacting_bonds": ["I–H 1.61 Å, order 0.99"], "charges_e": ["I -0.06"], "dipole_D": 0.51, "symmetry_number": 1}, "IrH(acac)I(CO)": {"spin": "singlet", "reacting_bonds": ["Ir–I 2.58 Å, order 0.90", "Ir–H 1.53 Å, order 0.96"], "charges_e": ["Ir +0.23"], "dipole_D": 6.44, "symmetry_number": 1}}, "the_parted_bond_in_the_product": "I–H 3.02 Å, order 0.04", "reaction_enthalpy_at_298_K_kJ_mol": {"ωB97M-V": -236.5, "PW6B95-D3(BJ)": -230.7, "PBE0-D3(BJ)": -241.4, "r²SCAN-D4": -244.1, "range": "13.4 kJ/mol, 6% of their mean size", "signs": "agree"}, "of_which_zero_point_kJ_mol": 10.1, "reaction_entropy_at_298_K_J_mol_K": -146.6, "ωB97M-V_reaction_free_energy_at_1_bar_kJ_mol": {"100 °C": -181.3, "200 °C": -166.1, "300 °C": -150.8, "400 °C": -135.6}, "paths": [{"whole_spin": "singlet", "tries": 80, "path": "The lowest found. A lower one may exist.", "stages": [{"no_barrier": "On the potential the free reactants can fall together into the product with no barrier. ωB97X-D3(BJ) single points at 23 places on that approach, from +3 to -272 kJ/mol over those molecules in their lowest spins, show none over 4 kJ/mol, though one between two of them wouldn't show, and that functional and basis tend to bind more than ωB97M-V does."}], "lowest_complexes_found": [{"what": "the reactants' complex", "enthalpy_over_the_free_reactants_at_298_K_kJ_mol": {"ωB97M-V": -121.0, "PW6B95-D3(BJ)": -122.0, "PBE0-D3(BJ)": -128.8, "r²SCAN-D4": -125.1, "range": "7.8 kJ/mol, 6% of their mean size", "signs": "agree"}, "entropy_at_298_K_J_mol_K": -137.0, "parting": ["I–H 1.62 Å, order 0.94"], "forming": ["Ir–I 2.55 Å, order 0.74", "Ir–H 3.31 Å, order 0.03"], "charge_on_the_first_reactants_atoms_e": -0.25}]}], "rates": {"no_saddle": "The methods enter only by the reaction's free energy, so their agreement says nothing of the rate's error.", "°C": [100, 200, 300, 400], "log10_rate_constant_cm3_per_molecule_and_s": {"hard spheres": [-9.6, -9.6, -9.5, -9.5]}, "ωB97M-V_log10_chance_per_collision": [0.0, 0.0, 0.0, 0.0], "ωB97M-V_limited_at_300_°C_by": "the reactants' meeting, so this is only a ceiling, and the need to line up can make the real rate far lower"}, "doubts": ["A single product has to lose its energy in collisions, so at a reactor's low pressure the rate can be far lower, or the product may fall apart in another way."], "run_times": ["search over shapes, conformers and spins, with the learned potential OrbMol-v2, 3 runs (2 to 19 atoms): 7 to 100 s each on 4 vCPUs (AMD EPYC, Intel Xeon).", "ωB97X-D3(BJ) relaxations and vibrations, and single points in four functionals, in PySCF (17 atoms): 4,318 s on 8 vCPUs (AMD EPYC).", "ωB97X-D3(BJ) relaxations and vibrations, and single points in four functionals, in PySCF (2 atoms): 11 s on 4 vCPUs (AMD EPYC).", "ωB97X-D3(BJ) relaxations and vibrations, and single points in four functionals, in PySCF (19 atoms): 1,504 s on 16 vCPUs (Intel Xeon).", "search for a reaction's path, with the learned potential OrbMol-v2 (19 atoms): 488 s on 16 vCPUs (AMD EPYC).", "ωB97X-D3(BJ) single points along a path, in PySCF (19 atoms): 840 s on 16 vCPUs (Intel Xeon).", "ωB97X-D3(BJ) relaxation of a complex, its vibrations, and single points in four functionals, in PySCF (19 atoms): 1,979 s on 16 vCPUs (AMD EPYC)."]}